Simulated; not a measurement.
{"reaction": "Al(CH3)2Cl + HI → Al(CH3)2I + HCl", "what": "Protolysis in the gas: the I of HI takes the place of Cl on Al, and that leaves with its H.", "about": "One reaction of two uncharged molecules in the gas. The first is a precursor for atomic layer or chemical vapour deposition, a fragment of one or the product of its earlier exchanges, and the other a co-reactant, etchant, by-product or radical that it may meet. Such reactions run where doses overlap, and are only analogues of those on a surface. The reaction was listed by rule, so the same pair may react faster in another way, and its molecules may never have been made. Each is taken as a monomer, though some, such as BH3 and many of Al's, dimerise. Formulas show which atoms are joined, and no multiple bonds.", "method": {"program": "PySCF 2.15.1, in Gaussian basis sets with density fitting. Elements beyond Kr have scalar-relativistic core potentials, and lighter ones no relativity.", "search": "The learned potential OrbMol-v2 searched each molecule's shapes, conformers and spins. It sought the path from random guesses with the bonds half made, and by drawing the free molecules together, and followed each saddle down on both sides. Isomers of one complex are taken to interconvert freely.", "structures": "The lowest few forms of each molecule and the lowest path's saddles were relaxed in ωB97X-D3(BJ), in def2-TZVP with def2-SVP on C and H. So were that path's intermediates, and the reactants' complex and the deepest one where the potential binds them by over 34 kJ/mol, in one whole spin. That functional also gave the harmonic vibrations (by finite differences), the dipoles, the Mayer bond orders and the Hirshfeld charges, whose free atoms are spherical, spin-restricted Hartree–Fock ones.", "energies": "Single points on those structures in def2-TZVPD, with no counterpoise correction. ωB97M-V is the main method, and each molecule has the spin that is lowest in it. Open shells are unrestricted, and so is a singlet saddle, pair's complex or molecule with a partly filled d shell, where ωB97X-D3(BJ) finds that lower. Those states were tested for stability only in that functional, from which the others start. The d⁰ molecules of Cr, Ru and Os were tested too, unless a doubt says otherwise, but are taken as open shells only where all four functionals prefer that by 8 kJ/mol or more, since exact exchange favours it. Other singlet molecules are restricted and untested. r²SCAN has no exact exchange, and usually puts barriers too low. Spin–orbit coupling is left out, but for the levels of free O, OH and halogen atoms, which are from separate first-order PBE0 runs in our DFT code.", "CCSD(T)": "On restricted Hartree–Fock orbitals with a frozen core, in def2-TZVPP, plus MP2's change on going to def2-QZVPP. It isn't extrapolated to a complete basis. Transition metals' outer s and p shells, and the d shells of Ga to Br and In to I, are correlated in these valence bases with no counterpoise correction, which overbinds their saddles and complexes (by up to 26 kJ/mol, or 39%, in a few tests in MP2).", "thermal_terms": "Ideal gases at 1 bar, of rigid rotors with unscaled harmonic vibrations, each in one conformer. The entropy of modes under about 100 cm⁻¹ is damped by Grimme's formula. All the methods share these terms.", "rates": "Transition-state theory from the free reactants over each saddle, with Eckart's tunnelling. That is in series with their meeting, as hard spheres 5 Å across, and with the products' parting, by detailed balance with such a meeting (or for a single product, with its falling apart at kT/h). They're forward rates, in the limit of high pressure, with any complex in a steady state. An error of 10 kJ/mol changes one eightfold at 300 °C. The shared entropies' error can be tenfold too, and isn't in the spread."}, "known_errors": ["Against measurements on small molecules, ωB97M-V missed three of our five marks. Its reaction enthalpies are off by 7 kJ/mol on average (8%) in 27 cases with no transition metal, which passed, and by 20 (24%) in 14 with one, which missed. Its 16 rates of abstraction are off threefold on average, which passed. Its 12 other rates are off twentyfold, and their changes between like cases by 106%, which missed. The worst are its only two of transition metals: Ti(NMe2)4 with NH3 is ten million times too slow, for no known reason, and Fe(CO)4 with H2, which changes spin, 20,000 times too fast. Its 20 activation energies are off by 7 kJ/mol (42%), which missed. In that order CCSD(T), which lacks that Ti case, is off by 6%, 16%, elevenfold, eightfold and 21%. Four more cases have no calculated rate. Nearly all the rates are of silanes and germanes, and none is of Mo, W, Ru, Rh or Ir, nor of an exchange between centres, a silylation, an addition to an oxo or a transfer of O.", "In 47 random cases with a rate, most of them small, a separate search from other random starts gave one over ten times higher in 1 (2%), by 300,000 times, and over ten times lower in 2.", "DFT refines only the potential's lowest saddle for a stage, unless that fails. "], "molecules": {"Al(CH3)2Cl": {"spin": "singlet", "reacting_bonds": ["Al–Cl 2.11 Å, order 1.14"], "charges_e": ["Al +0.58"], "dipole_D": 2.18, "symmetry_number": 2}, "HI": {"spin": "singlet", "reacting_bonds": ["H–I 1.61 Å, order 0.99"], "dipole_D": 0.51, "symmetry_number": 1}, "Al(CH3)2I": {"spin": "singlet", "reacting_bonds": ["Al–I 2.47 Å, order 1.13"], "charges_e": ["Al +0.53"], "dipole_D": 2.25, "symmetry_number": 2}, "HCl": {"spin": "singlet", "reacting_bonds": ["H–Cl 1.28 Å, order 0.99"], "dipole_D": 1.26, "symmetry_number": 1}}, "reaction_enthalpy_at_298_K_kJ_mol": {"ωB97M-V": 14.6, "PW6B95-D3(BJ)": 12.7, "PBE0-D3(BJ)": 9.3, "r²SCAN-D4": 14.4, "CCSD(T)": 10.9, "range": "5.3 kJ/mol, 43% of their mean size", "signs": "agree"}, "of_which_zero_point_kJ_mol": 2.3, "reaction_entropy_at_298_K_J_mol_K": -1.2, "ωB97M-V_reaction_free_energy_at_1_bar_kJ_mol": {"100 °C": 15.1, "200 °C": 15.3, "300 °C": 15.5, "400 °C": 15.7}, "paths": [{"whole_spin": "singlet", "tries": 192, "path": "The lowest found. A lower one may exist.", "stages": [{"saddle_between": "the reactants' complex and the products' complex, by descents in DFT", "imaginary_mode_cm-1": "539i", "enthalpy_over_the_free_reactants_at_298_K_kJ_mol": {"ωB97M-V": 2.1, "PW6B95-D3(BJ)": -8.4, "PBE0-D3(BJ)": -20.0, "r²SCAN-D4": -20.7, "CCSD(T)": 0.8, "range": "22.8 kJ/mol, 219% of their mean size", "signs": "differ"}, "of_which_zero_point_kJ_mol": -0.7, "entropy_at_298_K_J_mol_K": -151.5, "parting": ["Al–Cl 2.29 Å, order 0.70", "H–I 1.83 Å, order 0.55"], "forming": ["Al–I 2.72 Å, order 0.55", "H–Cl 1.64 Å, order 0.35"], "charge_on_the_first_reactants_atoms_e": -0.05, "structure_Å": "Al 0.00 0.00 0.00; C 1.76 -0.71 0.39; H 2.11 -0.42 1.39; H 2.51 -0.35 -0.34; H 1.76 -1.81 0.35; C -1.05 -0.13 -1.63; H -1.30 -1.18 -1.85; H -0.49 0.27 -2.49; H -1.99 0.43 -1.55; Cl -1.36 -0.28 1.82; I 0.00 2.61 0.76; H -0.91 1.30 1.65"}], "lowest_complexes_found": [{"what": "the products' complex", "enthalpy_over_the_free_reactants_at_298_K_kJ_mol": {"ωB97M-V": -14.2, "PW6B95-D3(BJ)": -16.2, "PBE0-D3(BJ)": -21.5, "r²SCAN-D4": -14.8, "range": "7.3 kJ/mol, 44% of their mean size", "signs": "agree"}, "entropy_at_298_K_J_mol_K": -128.2, "parting": ["Al–Cl 2.63 Å, order 0.32", "H–I 2.82 Å, order 0.05"], "forming": ["Al–I 2.52 Å, order 0.98", "H–Cl 1.29 Å, order 0.92"], "charge_on_the_first_reactants_atoms_e": 0.09}]}], "rates": {"°C": [100, 200, 300, 400], "log10_rate_constant_cm3_per_molecule_and_s": {"ωB97M-V": [-14.6, -14.3, -14.1, -13.9], "PW6B95-D3(BJ)": [-13.1, -13.1, -13.1, -13.1], "PBE0-D3(BJ)": [-11.6, -11.9, -12.1, -12.2], "r²SCAN-D4": [-11.7, -11.8, -12.0, -12.1], "CCSD(T)": [-14.4, -14.2, -13.9, -13.8], "range": [3.0, 2.5, 2.1, 1.8]}, "ωB97M-V_log10_chance_per_collision": [-5.1, -4.8, -4.6, -4.5], "ωB97M-V_limited_at_300_°C_by": "a saddle", "ωB97M-V_tunnelling_factor_at_the_highest_saddle": [1.0, 1.0, 1.0, 1.0]}, "run_times": ["search over shapes, conformers and spins, with the learned potential OrbMol-v2, 4 runs (2 to 10 atoms): 7 to 28 s each on 4 vCPUs (AMD EPYC, Intel Xeon).", "ωB97X-D3(BJ) relaxations and vibrations, and single points in four functionals, in PySCF, 4 runs (2 to 10 atoms): 8 to 277 s each on 4 vCPUs (AMD EPYC).", "search for a reaction's path, with the learned potential OrbMol-v2, 2 runs (12 atoms): 222 to 268 s each on 16 vCPUs (AMD EPYC, Intel Xeon).", "ωB97X-D3(BJ) saddle search and vibrations, and single points in four functionals, in PySCF (12 atoms): 796 s on 8 vCPUs (AMD EPYC).", "ωB97X-D3(BJ) relaxation of a complex, its vibrations, and single points in four functionals, in PySCF (12 atoms): 494 s on 8 vCPUs (AMD EPYC).", "CCSD(T) in a triple-zeta basis, and MP2 in that and a quadruple-zeta one, in PySCF (12 atoms): 657 s on 16 vCPUs (AMD EPYC).", "CCSD(T) in a triple-zeta basis, and MP2 in that and a quadruple-zeta one, in PySCF, 2 runs (10 atoms): 167 to 258 s each on 8 vCPUs (AMD EPYC).", "CCSD(T) in a triple-zeta basis, and MP2 in that and a quadruple-zeta one, in PySCF, 2 runs (2 atoms): 4 to 5 s each on 4 vCPUs (AMD EPYC)."]}